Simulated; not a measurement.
{"formula": "Nb12Au3Al", "space_group": "Pmmm", "property": "plasma frequency and Fermi velocity", "method": {"name": "r²SCAN", "program": "The DFT code and BoltzTraP2 26.3.1", "known_error": "In our tests on 28 metals, its plasma frequencies missed the measured ones by 13% in the median and were mostly too high, most of all in the magnets Fe and FeSn, at 1.7 and 2.6 times the measured."}, "notes": ["BoltzTraP2 interpolated the bands from 6084 irreducible k-points. The sums over the Fermi surface are at 300 K, without spin–orbit coupling. The plasma frequency is Drude's, unscreened. All electrons are taken to have one mean free path λ, which isn't calculated. Correlations that make electrons heavier are left out."], "structure": {"cell": {"a": 5.203, "b": 5.217, "c": 10.421}, "sites": [["Nb", "2i", 0.2479, 0, 0], ["Nb", "2j", 0.2536, 0, 0.5], ["Nb", "2r", 0, 0.5, 0.1218], ["Nb", "2r", 0, 0.5, 0.3707], ["Nb", "4v", 0.5, 0.2506, 0.2561], ["Au", "1f", 0.5, 0.5, 0], ["Au", "2q", 0, 0, 0.2481], ["Al", "1h", 0.5, 0.5, 0.5]], "relaxed_in": "r²SCAN", "starting_structure": "a guess, made by putting other elements into another crystal's structure, and relaxing or resizing it with learned potentials"}, "values": {"plasma_frequency_eV": 2.41, "rms_fermi_velocity_1e5_m_per_s": 1.69, "resistivity_times_mean_free_path_1e-16_ohm_m2": 16.2, "lowest_plasma_frequency_eV": 1.99, "highest_plasma_frequency_eV": 2.74, "resistivity_times_mean_free_path_along_best_axis_1e-16_ohm_m2": 13.4, "resistivity_times_mean_free_path_along_worst_axis_1e-16_ohm_m2": 21.8}, "ground_state": {"method": "r²SCAN", "program": "dft", "energy_above_hull_meV_per_atom": 6, "magnetic_order": "none"}, "notes_on_the_results": {"notes": ["The plasma frequency is 2.74 eV along a, 2.43 along b and 1.99 along c, with a root mean square of 2.41. On their own k-mesh, these sums have 1.37 states per eV and atom at the Fermi level.", "The resistivity times λ is 13.4 × 10⁻¹⁶ Ω m² along a, 15.5 along b and 21.8 along c, with a harmonic mean of 16.2."]}, "run_times": {"this_property": ["r²SCAN single point with band energies, 17 runs (16 atoms, 180 k-points): from 10 s (bands at 64 k-points) to 61 s (bands at 1,099 k-points) on 16 vCPUs (AMD EPYC), summing to 12 min.", "BoltzTraP2, band interpolation and Boltzmann transport, 5 runs (16 atoms): from 4 s (12 bands, 64 irreducible k-points) to 35 s (13 bands, 2,197 irreducible k-points) on 4 vCPUs (AMD EPYC), summing to 58 s.", "BoltzTraP2, band interpolation and Boltzmann transport (16 atoms, 13 bands, 6,084 irreducible k-points): 2.5 min on 32 vCPUs (AMD EPYC).", "Together these used 4.5 vCPU-hours."]}}